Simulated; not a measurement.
{"material": "F-43m ZnSe(110) on I4/mmm Cs₂HgO₂(110)", "family": "junctions of semiconductors and insulators", "design": {"substrate": "Cs2HgO2", "film": "ZnSe", "fit": 1}, "method": "One abrupt interface between two stoichiometric slabs in vacuum, at 0 K, with the film strained to the substrate. Indices are on the axes of each space group's standard setting. Each crystal was relaxed beforehand in r²SCAN+rVV10 in VASP. The learned potential PET-MAD ranked its faces and endings, and with D3 chose the arrangement, and but for magnetic metals and some other magnets set the film's thinning and inner displacements and each slab's far face, which DFT holds as they are. r²SCAN+rVV10 in our DFT code (PAW, 480 eV, dipole correction) relaxed up to 6 Å on each side of the interface, and the same atoms of each slab alone, for up to three pairs of endings. The values are those of the pair with the highest work of separation less the cost of its two cuts, which is the potential's less what the bare slabs gain in DFT. Band edges are those of the unstrained bulk crystals in HSE06, plus any spin–orbit shift from r²SCAN in VASP, lined up by the atoms' potentials in each slab's middle, and followed to the interface along any field there.", "check_against_measurements": {"summary": "The valence offsets were compared with published measurements on 103 pairs, whatever face was measured, and the conduction offsets on 40, many of them derived from measured gaps. They were 0.91 and 0.93 eV off (root mean square). Half of the valence offsets were within 0.38 eV, but 19 missed by over 1 eV, and the worst by 3.9 eV. Sorted afterwards, those with a face that is said to be made neutral by a partly filled plane, or with a warning of a field, did no better than predicting no change, and those with a gap of over 6 eV were about 1.2 eV off. The work and the dipole are unchecked. About a fifth of the library was added after this comparison: most of its magnets, ordered alloys and semimetals, every crystal of over 24 atoms, and those with Pr, Nd or a noble gas.", "properties": {"valence offset": {"bar": "missed, with a mean error in a change of 0.92 eV, against a bar of 0.35 and 1.76 for predicting no change", "least_change_taken_as_resolved": "0.95 eV"}, "conduction offset": {"bar": "missed, with a mean error in a change of 0.70 eV, against a bar of 0.35 and 1.42 for predicting no change", "least_change_taken_as_resolved": "0.95 eV"}}}, "known_limit": "Our DFT code often warns that a k-mesh, which is shifted off Γ, lacks the crystal's symmetry. For 107 bulk crystals with that warning, the HSE06 gaps were within 0.1 eV of VASP's. Its effect on the slabs is untested.", "warnings": ["Nothing tests how far the two crystals would react in time, or whether this interface could be grown. Other faces, endings or oxygen contents can give very different values."], "caution": "Some of these results are doubtful; see the notes after them.", "substrate": {"formula": "Cs2HgO2", "space_group": "I4/mmm", "lattice_lengths_A": [4.358, 4.358, 14.579], "face": "(110)", "cells_in_the_ending": 1, "outer_planes_before_relaxing": "Cs₂HgO₂, Cs₂HgO₂ at 3.1 Å", "on_the_relaxed_bare_face": "each element's outermost atom lies at a depth of 0.0 Å for Cs, 0.1 Å for Hg and 0.1 Å for O", "hse06_gap_eV": 3.41, "r2scan_rvv10_gap_without_spin_orbit_coupling_eV": 2.44, "spin_orbit_coupling_included": true, "bare_ionisation_energy_eV": 4.67, "bare_electron_affinity_eV": 1.27}, "film": {"formula": "ZnSe", "space_group": "F-43m", "lattice_lengths_A": [5.645, 5.645, 5.645], "face": "(110)", "cells_in_the_ending": 1, "outer_planes_before_relaxing": "ZnSe, ZnSe at 2.0 Å", "on_the_relaxed_bare_face": "each element's outermost atom lies at a depth of 0.0 Å for Se and 0.6 Å for Zn", "note": "The lattice lengths are the unstrained crystal's, and the bare levels the strained film's.", "hse06_gap_eV": 2.34, "r2scan_rvv10_gap_without_spin_orbit_coupling_eV": 1.87, "spin_orbit_coupling_included": true, "bare_ionisation_energy_eV": 6.15, "bare_electron_affinity_eV": 3.81}, "fit": "4 cells of ZnSe(110) on 2 of Cs₂HgO₂(110), with [1-10] along [1-1-1], in 89.8 Å² and 140 atoms; the film is strained by +3.7% and −3.9% in the plane and +0.1% along its normal", "values": {"valence_offset_eV": 1.09, "conduction_offset_eV": 0.02, "work_of_separation_J_per_m2": 0.52, "shortest_distance_across_A": 1.94, "interface_dipole_eV": 2.56, "alignment": "between types I and II, as the two conduction edges are nearly level"}, "standard_errors": {}, "definitions": {"valence_offset_eV": "The film's valence edge less the substrate's.", "conduction_offset_eV": "The film's conduction edge less the substrate's.", "work_of_separation_J_per_m2": "The energy to part the interface into two relaxed slabs, with the film still strained.", "shortest_distance_across_A": "The shortest distance between an atom of the substrate and one of the film.", "interface_dipole_eV": "How far joining raises the film's levels against the substrate's, from where a common vacuum level puts them."}, "search": ["the learned potential PET-MAD, with D3's dispersion, relaxed 32 placings, and has a work of separation of 0.58 J/m² for this one", "Cs₂HgO₂ ends, before relaxing and in one cell of its face, in Cs₂HgO₂, Cs₂HgO₂ at 3.1 Å", "ZnSe ends, before relaxing and in one cell of its face, in ZnSe, ZnSe at 2.0 Å"], "other_endings": [], "bonding": "shortest distance across 1.94 Å (Zn–O, the film's atom first); contacts within 1.17 times their covalent radii and 0.7 Å of both atoms' shortest: Zn–O 2.2 per nm² at 1.94 Å, Se–Cs 6.7 per nm² at 3.33–3.66 Å, Zn–Cs 1.1 per nm² at 3.79 Å", "structure": {"cell_A": [[3.081, 7.29, 0.0], [-9.244, 7.29, 0.0], [0.0, 0.0, 50.4]], "symbols": "Cs Cs Hg O O Cs Cs Hg O O Cs Cs Hg O O Cs Cs Hg O O Cs Cs Hg O O Cs Cs Hg O O Cs Cs Hg O O Cs Cs Hg O O Cs Cs Hg O O Cs Cs Hg O O Cs Cs Hg O O Cs Cs Hg O O Zn Se Zn Se Zn Se Zn Se Zn Se Zn Se Zn Se Zn Se Zn Se Zn Se Zn Se Zn Se Zn Se Zn Se Zn Se Zn Se Zn Se Zn Se Zn Se Zn Se Zn Se Zn Se Zn Se Zn Se Zn Se Zn Se Zn Se Zn Se Zn Se Zn Se Zn Se Zn Se Zn Se Zn Se Zn Se Zn Se Zn Se Zn Se Zn Se Zn Se", "substrate_atoms": 60, "positions_from_the_learned_potential_A": [[-6.17, 12.14, 6.82], [-0.01, 2.45, 6.82], [-6.17, 7.3, 6.93], [-6.18, 9.26, 6.94], [-0.01, 5.33, 6.95], [-0.0, 4.89, 9.96], [-6.17, 9.7, 9.97], [-0.0, 0.0, 9.88], [-0.01, 1.97, 9.86], [-6.16, 12.62, 9.87], [-6.16, 12.18, 13.04], [-0.0, 2.4, 13.04], [-6.16, 7.29, 13.04], [-6.16, 9.27, 13.04], [-0.0, 5.31, 13.04], [0.0, 4.89, 16.12], [-6.16, 9.69, 16.12], [3.08, 7.29, 16.12], [0.0, 1.98, 16.12], [-6.16, 12.6, 16.12], [-6.15, 12.19, 19.12], [0.02, 2.47, 19.22], [-6.17, 7.3, 19.3], [-6.14, 9.27, 19.23], [0.06, 5.42, 19.25], [0.42, 5.07, 22.42], [-5.96, 9.46, 22.36], [0.0, 0.57, 22.86], [0.13, 2.35, 22.08], [-6.19, 13.28, 23.56], [-3.09, 4.85, 6.82], [-3.09, 9.74, 6.82], [-0.01, 7.3, 6.93], [-0.02, 9.26, 6.94], [-6.17, 5.33, 6.95], [-6.16, 4.89, 9.96], [-0.0, 9.7, 9.97], [-3.09, 7.29, 9.88], [-3.1, 9.26, 9.86], [-3.08, 5.33, 9.87], [-3.08, 4.89, 13.04], [-3.08, 9.69, 13.04], [-0.0, 7.29, 13.04], [0.0, 9.27, 13.04], [-6.16, 5.31, 13.04], [-6.16, 4.89, 16.12], [-0.0, 9.69, 16.12], [-3.08, 7.29, 16.12], [-3.08, 9.27, 16.12], [-3.08, 5.31, 16.12], [-3.04, 4.98, 19.18], [-3.07, 9.65, 19.29], [0.05, 7.39, 19.18], [0.02, 9.36, 19.14], [-6.18, 5.33, 19.42], [-3.3, 12.18, 22.61], [-0.21, 9.64, 22.17], [-3.26, 6.84, 22.92], [-3.03, 8.57, 22.04], [-3.64, 4.97, 23.57], [-4.7, 6.93, 42.94], [-4.42, 4.67, 43.58], [-7.05, 9.77, 41.52], [-6.47, 7.42, 41.41], [-5.09, 7.04, 39.42], [-2.98, 8.33, 39.46], [-7.03, 9.77, 37.44], [-6.46, 7.42, 37.44], [-5.1, 7.03, 35.45], [-3.0, 8.33, 35.45], [-7.03, 9.77, 33.45], [-6.46, 7.42, 33.45], [-5.1, 7.03, 31.45], [-3.0, 8.33, 31.45], [-7.0, 9.77, 29.5], [-6.44, 7.42, 29.43], [-5.17, 6.97, 27.36], [-3.05, 8.33, 27.5], [-6.7, 9.55, 26.08], [-6.49, 7.33, 25.33], [-3.16, 10.58, 42.94], [-2.88, 8.31, 43.58], [-5.51, 13.41, 41.52], [-4.93, 11.07, 41.41], [-3.55, 10.69, 39.42], [-4.52, 4.69, 39.46], [-5.49, 13.41, 37.44], [-4.92, 11.06, 37.44], [-3.56, 10.68, 35.45], [-4.54, 4.69, 35.45], [-5.49, 13.41, 33.45], [-4.92, 11.06, 33.45], [-3.56, 10.68, 31.45], [-4.54, 4.69, 31.45], [-5.48, 13.44, 29.43], [-4.91, 11.09, 29.47], [-3.52, 10.71, 27.46], [-4.5, 4.67, 27.37], [-5.57, 13.25, 25.37], [-4.88, 10.92, 25.48], [-0.85, 1.47, 42.94], [2.51, 6.49, 43.58], [-3.19, 4.3, 41.52], [0.47, 9.25, 41.41], [-1.24, 1.57, 39.42], [0.87, 2.87, 39.46], [-3.18, 4.3, 37.44], [0.47, 9.24, 37.44], [-1.25, 1.57, 35.45], [0.86, 2.86, 35.45], [-3.18, 4.3, 33.45], [0.47, 9.24, 33.45], [-1.25, 1.57, 31.45], [0.86, 2.86, 31.45], [-3.2, 4.31, 29.42], [0.46, 9.24, 29.47], [-1.28, 1.57, 27.45], [0.81, 2.89, 27.56], [-3.06, 4.46, 25.33], [-2.5, 2.05, 25.42], [0.69, 5.11, 42.94], [0.97, 2.85, 43.58], [-1.65, 7.95, 41.52], [-1.08, 5.6, 41.41], [0.3, 5.22, 39.42], [2.41, 6.51, 39.46], [-1.64, 7.94, 37.44], [-1.07, 5.6, 37.44], [0.29, 5.21, 35.45], [2.4, 6.51, 35.45], [-1.64, 7.94, 33.45], [-1.07, 5.6, 33.45], [0.29, 5.21, 31.45], [2.4, 6.51, 31.45], [-1.65, 7.93, 29.47], [-1.08, 5.59, 29.48], [0.32, 5.27, 27.49], [2.43, 6.52, 27.42], [-1.23, 7.94, 26.01], [-0.94, 5.67, 25.48]], "relaxed_positions_A": [[-6.17, 12.14, 6.82], [-0.01, 2.45, 6.82], [-6.17, 7.3, 6.93], [-6.18, 9.26, 6.94], [-0.01, 5.33, 6.95], [-0.0, 4.89, 9.96], [-6.17, 9.7, 9.97], [-0.0, 0.0, 9.88], [-0.01, 1.97, 9.86], [-6.16, 12.62, 9.87], [-6.16, 12.18, 13.04], [0.0, 2.4, 13.04], [-6.16, 7.29, 13.04], [-6.16, 9.27, 13.04], [0.0, 5.31, 13.04], [0.0, 4.89, 16.12], [-6.16, 9.69, 16.12], [3.08, 7.29, 16.12], [0.0, 1.98, 16.12], [-6.16, 12.6, 16.12], [-6.15, 12.19, 19.18], [0.02, 2.48, 19.22], [-6.16, 7.32, 19.27], [-6.12, 9.29, 19.19], [0.06, 5.44, 19.2], [0.43, 5.05, 22.43], [-5.95, 9.45, 22.36], [0.02, 0.54, 22.82], [0.17, 2.32, 22.04], [-6.2, 13.26, 23.52], [-3.09, 4.85, 6.82], [-3.09, 9.74, 6.82], [-0.01, 7.3, 6.93], [-0.02, 9.26, 6.94], [-6.17, 5.33, 6.95], [-6.16, 4.89, 9.96], [-0.0, 9.7, 9.97], [-3.09, 7.29, 9.88], [-3.1, 9.26, 9.86], [-3.08, 5.33, 9.87], [-3.08, 4.89, 13.04], [-3.08, 9.69, 13.04], [0.0, 7.29, 13.04], [0.0, 9.27, 13.04], [-6.16, 5.31, 13.04], [-6.16, 4.89, 16.12], [0.0, 9.69, 16.12], [-3.08, 7.29, 16.12], [-3.08, 9.27, 16.12], [-3.08, 5.31, 16.12], [-3.05, 4.99, 19.22], [-3.06, 9.66, 19.3], [0.04, 7.4, 19.15], [0.02, 9.37, 19.11], [-6.18, 5.35, 19.36], [-3.3, 12.19, 22.63], [-0.22, 9.62, 22.17], [-3.27, 6.8, 22.87], [-3.02, 8.53, 21.97], [-3.66, 4.94, 23.53], [-4.7, 6.94, 42.93], [-4.42, 4.68, 43.57], [-7.05, 9.78, 41.5], [-6.47, 7.43, 41.39], [-5.1, 7.05, 39.4], [-2.99, 8.34, 39.44], [-7.04, 9.78, 37.43], [-6.47, 7.43, 37.43], [-5.11, 7.04, 35.43], [-3.0, 8.34, 35.43], [-7.04, 9.78, 33.43], [-6.47, 7.43, 33.43], [-5.11, 7.04, 31.43], [-3.0, 8.34, 31.43], [-7.0, 9.78, 29.49], [-6.45, 7.42, 29.4], [-5.17, 6.97, 27.34], [-3.05, 8.34, 27.48], [-6.72, 9.54, 26.07], [-6.5, 7.32, 25.29], [-3.16, 10.59, 42.93], [-2.88, 8.32, 43.57], [-5.51, 13.42, 41.5], [-4.93, 11.08, 41.39], [-3.56, 10.7, 39.4], [-4.53, 4.7, 39.44], [-5.5, 13.42, 37.43], [-4.93, 11.07, 37.43], [-3.57, 10.69, 35.43], [-4.54, 4.7, 35.43], [-5.5, 13.42, 33.43], [-4.93, 11.07, 33.43], [-3.57, 10.69, 31.43], [-4.54, 4.7, 31.43], [-5.49, 13.45, 29.42], [-4.92, 11.09, 29.45], [-3.54, 10.72, 27.45], [-4.51, 4.67, 27.34], [-5.57, 13.25, 25.36], [-4.89, 10.91, 25.44], [-0.85, 1.47, 42.93], [2.51, 6.5, 43.57], [-3.2, 4.31, 41.5], [0.46, 9.25, 41.39], [-1.24, 1.58, 39.4], [0.86, 2.88, 39.44], [-3.18, 4.31, 37.43], [0.46, 9.25, 37.43], [-1.26, 1.58, 35.43], [0.85, 2.87, 35.43], [-3.18, 4.31, 33.43], [0.46, 9.25, 33.43], [-1.26, 1.58, 31.43], [0.85, 2.87, 31.43], [-3.2, 4.31, 29.4], [0.45, 9.24, 29.44], [-1.28, 1.57, 27.44], [0.8, 2.9, 27.53], [-3.06, 4.46, 25.31], [-2.48, 2.04, 25.39], [0.69, 5.12, 42.93], [0.97, 2.86, 43.57], [-1.66, 7.96, 41.5], [-1.08, 5.61, 41.39], [0.3, 5.23, 39.4], [2.4, 6.52, 39.44], [-1.64, 7.95, 37.43], [-1.08, 5.61, 37.43], [0.28, 5.22, 35.43], [2.39, 6.52, 35.43], [-1.64, 7.95, 33.43], [-1.08, 5.61, 33.43], [0.28, 5.22, 31.43], [2.39, 6.52, 31.43], [-1.65, 7.94, 29.46], [-1.08, 5.59, 29.45], [0.31, 5.28, 27.46], [2.42, 6.52, 27.4], [-1.23, 7.96, 26.01], [-0.96, 5.69, 25.44]], "largest_force_eV_per_A": 0.067}, "notes_on_the_results": {"warnings": ["The joined cell has rearranged, moving an atom of O in Cs₂HgO₂ by 1.4 Å, and another search could end elsewhere."]}, "run_times": ["structure search with the learned potential PET-MAD and D3 (140 atoms): 168 s on 16 vCPUs (AMD EPYC).", "r²SCAN+rVV10 potentials and edges of a bulk crystal in our DFT code, 2 runs (2 to 5 atoms): 5 to 7 s each on 16 vCPUs (AMD EPYC, Intel Xeon).", "HSE06 band edges of a bulk crystal in our DFT code, 2 runs (2 to 5 atoms): 6 to 11 s each on 16 vCPUs (AMD EPYC).", "r²SCAN+rVV10 relaxation of a slab in our DFT code, 3 runs (60 to 140 atoms): 43 to 198 s each on 16 vCPUs (AMD EPYC).", "r²SCAN+rVV10 single point of a slab in our DFT code, 3 runs (60 to 140 atoms): 36 to 195 s each on 16 vCPUs (AMD EPYC, Intel Xeon)."]}